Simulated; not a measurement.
{"material": "Fm-3m Rb₂SnCl₆(111) on Fm-3m PbS(111)", "family": "junctions of semiconductors and insulators", "design": {"substrate": "PbS", "film": "Rb2SnCl6", "fit": 1}, "method": "One abrupt interface between two stoichiometric slabs in vacuum, at 0 K, with the film strained to the substrate. Indices are on the axes of each space group's standard setting. Each crystal was relaxed beforehand in r²SCAN+rVV10 in VASP. The learned potential PET-MAD ranked its faces and endings, and with D3 chose the arrangement, and but for magnetic metals and some other magnets set the film's thinning and inner displacements and each slab's far face, which DFT holds as they are. r²SCAN+rVV10 in our DFT code (PAW, 480 eV, dipole correction) relaxed up to 6 Å on each side of the interface, and the same atoms of each slab alone, for up to three pairs of endings. The values are those of the pair with the highest work of separation less the cost of its two cuts, which is the potential's. Band edges are those of the unstrained bulk crystals in HSE06, plus any spin–orbit shift, lined up by the atoms' potentials in each slab's middle, and followed to the interface along any field there. The spin–orbit shifts of PbS are HSE06's own, on that build. They're how far the whole zone's edges move, against the mean potential, when the coupling is turned on. The spin–orbit shifts of Rb₂SnCl₆ are from r²SCAN in VASP.", "check_against_measurements": {"summary": "The valence offsets were compared with published measurements on 103 pairs, whatever face was measured, and the conduction offsets on 40, many of them derived from measured gaps. They were 0.91 and 0.93 eV off (root mean square). Half of the valence offsets were within 0.38 eV, but 19 missed by over 1 eV, and the worst by 3.9 eV. Sorted afterwards, those with a face that is said to be made neutral by a partly filled plane, or with a warning of a field, did no better than predicting no change, and those with a gap of over 6 eV were about 1.2 eV off. The work and the dipole are unchecked. About a fifth of the library was added after this comparison: most of its magnets, ordered alloys and semimetals, every crystal of over 24 atoms, and those with Pr, Nd or a noble gas.", "properties": {"valence offset": {"bar": "missed, with a mean error in a change of 0.92 eV, against a bar of 0.35 and 1.76 for predicting no change", "least_change_taken_as_resolved": "0.95 eV"}, "conduction offset": {"bar": "missed, with a mean error in a change of 0.70 eV, against a bar of 0.35 and 1.42 for predicting no change", "least_change_taken_as_resolved": "0.95 eV"}}}, "known_limit": "Our DFT code often warns that a k-mesh, which is shifted off Γ, lacks the crystal's symmetry. For 107 bulk crystals with that warning, the HSE06 gaps were within 0.1 eV of VASP's. Its effect on the slabs is untested.", "warnings": ["Nothing tests how far the two crystals would react in time, or whether this interface could be grown. Other faces, endings or oxygen contents can give very different values."], "caution": "Some of these results are doubtful; see the notes after them.", "substrate": {"formula": "PbS", "space_group": "Fm-3m", "lattice_lengths_A": [5.944, 5.944, 5.944], "face": "(111)", "cells_in_the_ending": 2, "outer_planes_before_relaxing": "Pb, S₂ at 1.7 Å", "on_the_relaxed_bare_face": "each element's outermost atom lies at a depth of 0.0 Å for Pb and 1.3 Å for S", "hse06_gap_eV": 0.3, "r2scan_rvv10_gap_without_spin_orbit_coupling_eV": 0.59, "spin_orbit_coupling_included": true, "bare_ionisation_energy_eV": 4.01, "bare_electron_affinity_eV": 3.7}, "film": {"formula": "Rb2SnCl6", "space_group": "Fm-3m", "lattice_lengths_A": [10.023, 10.023, 10.023], "face": "(111)", "cells_in_the_ending": 1, "outer_planes_before_relaxing": "RbCl₃, Sn at 1.4 Å, RbCl₃ at 2.9 Å", "on_the_relaxed_bare_face": "each element's outermost atom lies at a depth of 0.0 Å for Cl, 0.2 Å for Rb and 1.4 Å for Sn", "note": "The lattice lengths are the unstrained crystal's, and the bare levels the strained film's.", "hse06_gap_eV": 3.78, "r2scan_rvv10_gap_without_spin_orbit_coupling_eV": 2.93, "spin_orbit_coupling_included": true, "bare_ionisation_energy_eV": 7.78, "bare_electron_affinity_eV": 4.0}, "fit": "2 cells of Rb₂SnCl₆(111) on 6 of PbS(111), with [10-1] along [1-21], in 91.8 Å² and 156 atoms; the film is strained by +2.7% and +2.7% in the plane and −1.3% along its normal", "values": {"valence_offset_eV": -3.65, "conduction_offset_eV": -0.18, "work_of_separation_J_per_m2": 0.17, "shortest_distance_across_A": 3.48, "interface_dipole_eV": 0.12, "alignment": "staggered (type II), with the lower conduction edge in Rb₂SnCl₆ and the higher valence edge in PbS"}, "standard_errors": {"valence_offset_eV": 0.2, "conduction_offset_eV": 0.2, "interface_dipole_eV": 0.2}, "definitions": {"valence_offset_eV": "The film's valence edge less the substrate's.", "conduction_offset_eV": "The film's conduction edge less the substrate's.", "work_of_separation_J_per_m2": "The energy to part the interface into two relaxed slabs, with the film still strained.", "shortest_distance_across_A": "The shortest distance between an atom of the substrate and one of the film.", "interface_dipole_eV": "How far joining raises the film's levels against the substrate's, from where a common vacuum level puts them.", "standard_errors": "Rough allowances for tied endings, a field in a slab, charge in r²SCAN's bands or a semimetal's gap on the k-mesh. They aren't statistical, and leave out the method's own error."}, "search": ["the learned potential PET-MAD, with D3's dispersion, relaxed 32 placings, and has a work of separation of 0.24 J/m² for this one", "PbS(111) is made neutral by a partly filled outer plane, and ends, before relaxing and in 2 cells of its face, in Pb, S₂ at 1.7 Å", "Rb₂SnCl₆ ends, before relaxing and in one cell of its face, in RbCl₃, Sn at 1.4 Å, RbCl₃ at 2.9 Å"], "other_endings": [], "bonding": "shortest distance across 3.48 Å (Cl–Pb, the film's atom first); contacts within 1.17 times their covalent radii and 0.7 Å of both atoms' shortest: Rb–Pb 1.1 per nm² at 3.59 Å", "structure": {"cell_A": [[0.0, 7.28, 0.0], [-12.61, 0.0, 0.0], [0.0, 0.0, 60.48]], "symbols": "Pb S S Pb Pb S S Pb Pb S S Pb Pb S S Pb Pb S S Pb Pb S S Pb Pb S S Pb Pb S S Pb Pb S S Pb Pb S S Pb Pb S S Pb Pb S S Pb Pb S S Pb Pb S S Pb Pb S S Pb Pb S S Pb Pb S S Pb Pb S S Pb Pb S S Pb Pb S S Pb Pb S S Pb Rb Cl Cl Cl Sn Cl Cl Cl Rb Rb Cl Cl Cl Sn Cl Cl Cl Rb Rb Cl Cl Cl Sn Cl Cl Cl Rb Rb Cl Cl Cl Sn Cl Cl Cl Rb Rb Cl Cl Cl Sn Cl Cl Cl Rb Rb Cl Cl Cl Sn Cl Cl Cl Rb Rb Cl Cl Cl Sn Cl Cl Cl Rb Rb Cl Cl Cl Sn Cl Cl Cl Rb", "substrate_atoms": 84, "positions_from_the_learned_potential_A": [[-6.3, 6.24, 7.08], [-8.41, 5.03, 8.39], [-6.31, 1.09, 8.6], [-8.41, 0.05, 10.23], [-6.3, 3.64, 10.24], [-6.31, 5.99, 12.0], [-8.41, 2.51, 11.9], [-6.3, 1.21, 13.68], [-8.41, 4.85, 13.68], [-8.41, 0.0, 15.4], [-6.3, 3.64, 15.4], [-8.41, 2.43, 17.11], [-6.3, 6.07, 17.11], [-6.3, 1.21, 18.83], [-8.41, 4.85, 18.83], [-6.3, 3.64, 20.55], [-8.41, 0.0, 20.55], [-8.41, 2.43, 22.26], [-6.3, 6.07, 22.26], [-8.41, 4.85, 23.98], [-6.3, 1.21, 23.98], [-6.3, 3.72, 25.63], [-8.39, 7.2, 25.7], [-6.29, 6.1, 27.44], [-8.38, 2.37, 27.41], [-8.48, 4.69, 29.17], [-6.29, 1.32, 29.08], [-6.33, 3.55, 30.57], [-2.1, 6.24, 7.08], [-4.2, 5.03, 8.39], [-2.11, 1.09, 8.6], [-4.21, 0.05, 10.23], [-2.1, 3.64, 10.24], [-2.1, 5.99, 12.0], [-4.2, 2.51, 11.9], [-2.1, 1.21, 13.68], [-4.2, 4.85, 13.68], [-4.2, 0.0, 15.4], [-2.1, 3.64, 15.4], [-4.2, 2.43, 17.11], [-2.1, 6.07, 17.11], [-2.1, 1.21, 18.83], [-4.2, 4.85, 18.83], [-2.1, 3.64, 20.55], [-4.2, 0.0, 20.55], [-4.2, 2.43, 22.26], [-2.1, 6.07, 22.26], [-4.2, 4.85, 23.98], [-2.1, 1.21, 23.98], [-2.11, 3.73, 25.63], [-4.2, 7.21, 25.74], [-2.11, 6.09, 27.44], [-4.2, 2.39, 27.49], [-4.17, 4.77, 29.24], [-2.12, 1.33, 29.1], [-2.05, 3.54, 30.58], [-10.5, 6.24, 7.08], [-12.61, 5.03, 8.39], [-10.51, 1.09, 8.6], [-0.0, 0.05, 10.23], [-10.5, 3.64, 10.24], [-10.51, 5.99, 12.0], [-12.61, 2.51, 11.9], [-10.51, 1.21, 13.68], [-12.61, 4.85, 13.68], [0.0, 0.0, 15.4], [-10.51, 3.64, 15.4], [0.0, 2.43, 17.11], [-10.51, 6.07, 17.11], [-10.51, 1.21, 18.83], [-12.61, 4.85, 18.83], [-10.51, 3.64, 20.55], [0.0, 0.0, 20.55], [0.0, 2.43, 22.26], [-10.51, 6.07, 22.26], [0.0, 4.85, 23.98], [-10.51, 1.21, 23.98], [-10.51, 3.69, 25.63], [-0.01, 7.21, 25.68], [-10.5, 6.05, 27.41], [-0.03, 2.36, 27.41], [-12.56, 4.68, 29.17], [-10.51, 1.3, 28.96], [-10.52, 3.41, 30.46], [-8.25, 0.11, 53.16], [-11.43, 5.64, 53.4], [-8.16, 3.75, 53.4], [-11.44, 1.87, 53.4], [-12.44, 0.11, 52.04], [-7.14, 5.47, 50.59], [-10.46, 0.11, 50.58], [-7.14, 2.02, 50.59], [-10.35, 3.75, 50.56], [-12.45, 0.11, 47.68], [-9.34, 2.01, 47.67], [-12.36, 3.75, 47.67], [-9.34, 5.49, 47.67], [-10.35, 3.75, 46.27], [-11.35, 5.49, 44.87], [-8.33, 3.74, 44.87], [-11.35, 2.01, 44.87], [-8.25, 0.11, 44.87], [-10.35, 3.75, 41.97], [-7.24, 5.65, 41.97], [-10.26, 0.11, 41.96], [-7.24, 1.85, 41.96], [-8.24, 0.11, 40.56], [-9.25, 1.85, 39.17], [-6.23, 0.1, 39.16], [-9.25, 5.65, 39.17], [-12.45, 0.11, 39.16], [-8.24, 0.12, 36.37], [-11.58, 5.69, 36.29], [-8.06, 3.79, 36.31], [-11.51, 1.84, 36.24], [-12.47, 0.12, 34.75], [-7.13, 5.49, 33.4], [-10.4, 0.05, 33.47], [-7.3, 2.0, 33.41], [-10.33, 3.84, 34.0], [-1.94, 3.75, 53.16], [-5.12, 2.0, 53.4], [-1.86, 0.11, 53.4], [-5.13, 5.51, 53.4], [-6.14, 3.75, 52.04], [-0.84, 1.83, 50.59], [-4.15, 3.75, 50.58], [-0.83, 5.66, 50.59], [-4.04, 0.11, 50.56], [-6.14, 3.75, 47.68], [-3.03, 5.65, 47.67], [-6.05, 0.11, 47.67], [-3.03, 1.85, 47.67], [-4.04, 0.11, 46.27], [-5.05, 1.85, 44.87], [-2.03, 0.1, 44.87], [-5.05, 5.65, 44.87], [-1.94, 3.75, 44.87], [-4.04, 0.11, 41.97], [-0.93, 2.01, 41.97], [-3.95, 3.75, 41.96], [-0.93, 5.49, 41.96], [-1.94, 3.75, 40.56], [-2.95, 5.49, 39.17], [-12.54, 3.74, 39.16], [-2.94, 2.01, 39.17], [-6.14, 3.75, 39.16], [-1.93, 3.74, 36.34], [-5.14, 1.93, 36.12], [-1.93, 0.18, 36.07], [-4.99, 5.42, 36.1], [-6.14, 3.71, 34.79], [-0.75, 1.91, 33.3], [-4.17, 3.59, 33.25], [-0.86, 5.63, 33.36], [-4.02, 0.03, 33.37]], "relaxed_positions_A": [[-6.3, 6.24, 7.08], [-8.41, 5.03, 8.39], [-6.31, 1.09, 8.6], [-8.41, 0.05, 10.23], [-6.3, 3.64, 10.24], [-6.31, 5.99, 12.0], [-8.41, 2.51, 11.9], [-6.3, 1.21, 13.68], [-8.41, 4.85, 13.68], [-8.41, 0.0, 15.4], [-6.3, 3.64, 15.4], [-8.41, 2.43, 17.11], [-6.3, 6.07, 17.11], [-6.3, 1.21, 18.83], [-8.41, 4.85, 18.83], [-6.3, 3.64, 20.55], [-8.41, 0.0, 20.55], [-8.41, 2.43, 22.26], [-6.3, 6.07, 22.26], [-8.41, 4.85, 23.98], [-6.3, 1.21, 23.98], [-6.3, 3.72, 25.66], [-8.39, 7.21, 25.72], [-6.3, 6.08, 27.39], [-8.38, 2.35, 27.41], [-8.46, 4.74, 29.16], [-6.29, 1.3, 29.1], [-6.33, 3.55, 30.5], [-2.1, 6.24, 7.08], [-4.2, 5.03, 8.39], [-2.11, 1.09, 8.6], [-4.21, 0.05, 10.23], [-2.1, 3.64, 10.24], [-2.1, 5.99, 12.0], [-4.2, 2.51, 11.9], [-2.1, 1.21, 13.68], [-4.2, 4.85, 13.68], [-4.2, 0.0, 15.4], [-2.1, 3.64, 15.4], [-4.2, 2.43, 17.11], [-2.1, 6.07, 17.11], [-2.1, 1.21, 18.83], [-4.2, 4.85, 18.83], [-2.1, 3.64, 20.55], [-4.2, 0.0, 20.55], [-4.2, 2.43, 22.26], [-2.1, 6.07, 22.26], [-4.2, 4.85, 23.98], [-2.1, 1.21, 23.98], [-2.11, 3.73, 25.67], [-4.2, 7.23, 25.76], [-2.12, 6.07, 27.38], [-4.2, 2.37, 27.49], [-4.17, 4.79, 29.25], [-2.12, 1.31, 29.14], [-2.05, 3.55, 30.53], [-10.5, 6.24, 7.08], [-12.61, 5.03, 8.39], [-10.51, 1.09, 8.6], [-0.0, 0.05, 10.23], [-10.5, 3.64, 10.24], [-10.51, 5.99, 12.0], [-12.61, 2.51, 11.9], [-10.51, 1.21, 13.68], [-12.61, 4.85, 13.68], [0.0, 0.0, 15.4], [-10.51, 3.64, 15.4], [0.0, 2.43, 17.11], [-10.51, 6.07, 17.11], [-10.51, 1.21, 18.83], [-12.61, 4.85, 18.83], [-10.51, 3.64, 20.55], [0.0, 0.0, 20.55], [0.0, 2.43, 22.26], [-10.51, 6.07, 22.26], [0.0, 4.85, 23.98], [-10.51, 1.21, 23.98], [-10.51, 3.69, 25.66], [-0.01, 7.22, 25.71], [-10.5, 6.04, 27.36], [-0.03, 2.34, 27.42], [-12.57, 4.73, 29.16], [-10.51, 1.28, 28.99], [-10.52, 3.45, 30.41], [-8.25, 0.11, 53.11], [-11.43, 5.64, 53.35], [-8.17, 3.75, 53.35], [-11.44, 1.87, 53.35], [-12.45, 0.11, 51.99], [-7.14, 5.47, 50.54], [-10.46, 0.11, 50.53], [-7.14, 2.02, 50.54], [-10.35, 3.75, 50.51], [-12.45, 0.11, 47.63], [-9.34, 2.01, 47.62], [-12.36, 3.75, 47.62], [-9.34, 5.49, 47.62], [-10.35, 3.75, 46.22], [-11.35, 5.49, 44.82], [-8.34, 3.74, 44.82], [-11.35, 2.01, 44.82], [-8.25, 0.11, 44.82], [-10.35, 3.75, 41.92], [-7.24, 5.65, 41.91], [-10.26, 0.11, 41.91], [-7.24, 1.85, 41.91], [-8.25, 0.11, 40.51], [-9.25, 1.85, 39.11], [-6.24, 0.1, 39.11], [-9.25, 5.65, 39.11], [-12.45, 0.11, 39.11], [-8.23, 0.11, 36.24], [-11.59, 5.68, 36.3], [-8.06, 3.79, 36.31], [-11.52, 1.82, 36.26], [-12.48, 0.11, 34.74], [-7.16, 5.49, 33.43], [-10.39, 0.05, 33.5], [-7.29, 1.99, 33.45], [-10.34, 3.82, 33.97], [-1.94, 3.75, 53.11], [-5.13, 2.0, 53.35], [-1.86, 0.11, 53.35], [-5.14, 5.51, 53.35], [-6.14, 3.75, 51.99], [-0.84, 1.83, 50.54], [-4.15, 3.75, 50.53], [-0.83, 5.66, 50.54], [-4.04, 0.11, 50.51], [-6.15, 3.75, 47.63], [-3.04, 5.65, 47.62], [-6.05, 0.11, 47.62], [-3.04, 1.85, 47.62], [-4.04, 0.11, 46.22], [-5.05, 1.85, 44.82], [-2.03, 0.1, 44.82], [-5.05, 5.65, 44.82], [-1.94, 3.75, 44.82], [-4.05, 0.11, 41.92], [-0.94, 2.01, 41.91], [-3.95, 3.75, 41.91], [-0.94, 5.49, 41.91], [-1.94, 3.75, 40.51], [-2.95, 5.49, 39.11], [-12.54, 3.74, 39.11], [-2.95, 2.01, 39.11], [-6.15, 3.75, 39.11], [-1.95, 3.73, 36.18], [-5.14, 1.95, 36.14], [-1.93, 0.17, 36.06], [-5.02, 5.43, 36.12], [-6.13, 3.71, 34.77], [-0.75, 1.9, 33.32], [-4.16, 3.63, 33.3], [-0.84, 5.62, 33.36], [-4.01, 0.01, 33.17]], "largest_force_eV_per_A": 0.031}, "notes_on_the_results": {"warnings": ["PbS's bare levels, and so the dipole, are those of its partly filled plane, and may be far from a real surface's. So may the line-up, where the crystals hardly bond.", "Spin–orbit coupling may close or invert PbS's gap, so its edges may be out by a few tenths of an eV.", "In r²SCAN's narrower gaps the two crystals' bands overlap, so charge that passes between them may make the offsets too small.", "The comparison with measurements had no search of the whole zone, and took every spin–orbit shift from r²SCAN, so it doesn't test how the edges of PbS are found here."]}, "run_times": ["structure search with the learned potential PET-MAD and D3 (156 atoms): 295 s on 16 vCPUs (AMD EPYC).", "r²SCAN+rVV10 potentials and edges of a bulk crystal in our DFT code, 2 runs (2 to 9 atoms): 5 to 10 s each on 16 vCPUs (AMD EPYC).", "HSE06 band edges of a bulk crystal in our DFT code, 2 runs (2 to 9 atoms): 7 to 8 s each on 16 vCPUs (AMD EPYC).", "r²SCAN+rVV10 relaxation of a slab in our DFT code, 3 runs (72 to 156 atoms): 55 to 296 s each on 16 vCPUs (AMD EPYC, Intel Xeon).", "r²SCAN+rVV10 single point of a slab in our DFT code, 3 runs (72 to 156 atoms): 64 to 206 s each on 16 vCPUs (AMD EPYC, Intel Xeon).", "HSE06 band edges of PbS, at listed points and over the zone, in our DFT code (2 atoms): 9 s on 16 vCPUs (AMD EPYC).", "HSE06 band edges of PbS over the zone, without and with spin–orbit coupling, each started from r²SCAN, in our DFT code (2 atoms): 54 s on 16 vCPUs (Intel Xeon).", "HSE06 band edges of Rb₂SnCl₆, at listed points and over the zone, in our DFT code (9 atoms): 15 s on 16 vCPUs (Intel Xeon)."]}